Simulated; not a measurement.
{"material": "Fm-3m ErSb(100) on Pm-3m BaZrO₃(100)", "family": "metals on semiconductors and insulators", "design": {"substrate": "BaZrO3", "film": "ErSb", "fit": 1}, "method": "One abrupt interface between two stoichiometric slabs in vacuum, at 0 K, with the film strained to the substrate. Indices are on the axes of each space group's standard setting. Each crystal was relaxed beforehand in r²SCAN+rVV10 in VASP. The learned potential PET-MAD ranked its faces and endings, and with D3 chose the arrangement, and but for magnetic metals and some other magnets set the film's thinning and inner displacements and each slab's far face, which DFT holds as they are. r²SCAN+rVV10 in our DFT code (PAW, 480 eV, dipole correction) relaxed up to 6 Å on each side of the interface, and the same atoms of each slab alone, for up to three pairs of endings. The values are those of the pair with the highest work of separation less the cost of its two cuts, which is the potential's less what the bare slabs gain in DFT. Band edges are those of the unstrained bulk crystals in HSE06, plus any spin–orbit shift from r²SCAN in VASP, lined up by the atoms' potentials in each slab's middle, and followed to the interface along any field there.", "check_against_measurements": {"summary": "The barriers were compared with published measurements on 249 pairs, whatever face was measured and with a pair's two barriers related by its measured gap, and were 0.45 eV off for electrons and 0.53 for holes (root mean square), with the largest misses on wide gaps. Their differences between two substrates under one metal beat predicting none, though for electrons only narrowly without the gaps of over 5 eV, but those between two metals on one substrate didn't: they were 0.44 eV off against 0.38, though 70% of those measured at 0.2 eV or more had the right sign. The works were compared with those of 62 pairs, mostly from liquid drops on ceramics or glass and then raised by 28% (the median by which the solid metals' calculated surface energies exceed their liquids' measured surface tensions), and were 0.76 J/m² too high on average, most of all on nitrides, SiC and diamond, and their differences were worse than predicting none (1.04 against 0.54 J/m²). The dipole is unchecked. Where two metals' barriers were calculated to differ by 0.65 eV or more, the measured difference was typically a third of that, so a ranking of metals is the calculation's, and may not hold in real contacts. The 25 electron barriers that were calculated at 0.6 eV or less, with 1.5 eV or more for holes, were 0.5 eV too low on average. About a fifth of the library was added after this comparison: most of its magnets, ordered alloys and semimetals, every crystal of over 24 atoms, and those with Pr, Nd or a noble gas. Eleven electron barriers with those metals, seven of them Cr's, were then 0.77 eV off, or 0.43 without Cr on BN, which was 2.2 eV too low. Three more were stopped unfinished.", "properties": {"electron barrier": {"bar": "missed, with an error in a change of substrate of 0.63 eV, against a bar of 0.40 and 1.31 for predicting no change", "least_change_taken_as_resolved": "0.65 eV"}, "hole barrier": {"bar": "missed, with an error in a change of substrate of 0.80 eV, against a bar of 0.40 and 1.71 for predicting no change", "least_change_taken_as_resolved": "0.8 eV"}}, "failed": {"a barrier's change between two metals on one substrate": "an error of 0.44 eV, against a bar of 0.40 and 0.38 for predicting no change", "work of separation": "an error in a change of 1.04 J/m², against a bar of 0.45 and 0.54 for predicting no change"}}, "known_limit": "Against measurements of liquid metals on crystals with a gap, this method's works of separation did worse than predicting no change. They are those of ideal, clean faces, and can be many times the measured ones, above all on diamond, SiC and nitrides. Where our DFT code holds a lanthanide's 4f shell in the core, it uses pslibrary's PAW files with an added f projector. That projector was set by agreement with VASP, so a repeat in VASP isn't wholly independent.", "warnings": ["The 4f electrons of Er are held in the core, as for a trivalent atom, by pslibrary's PAW files with an added f projector that was set by agreement with VASP.", "Nothing tests how far the two crystals would react in time, or whether this interface could be grown. Other faces, endings or oxygen contents can give very different values."], "caution": "Some of these results are doubtful; see the notes after them.", "substrate": {"formula": "BaZrO3", "space_group": "Pm-3m", "lattice_lengths_A": [4.195, 4.195, 4.195], "face": "(100)", "cells_in_the_ending": 1, "outer_planes_before_relaxing": "BaO, ZrO₂ at 2.1 Å", "on_the_relaxed_bare_face": "each element's outermost atom lies at a depth of 0.0 Å for O, 0.1 Å for Ba and 2.0 Å for Zr", "hse06_gap_eV": 4.68, "r2scan_rvv10_gap_without_spin_orbit_coupling_eV": 3.74, "spin_orbit_coupling_included": true, "bare_ionisation_energy_eV": 4.87, "bare_electron_affinity_eV": 0.19}, "film": {"formula": "ErSb", "space_group": "Fm-3m", "lattice_lengths_A": [6.12, 6.12, 6.12], "face": "(100)", "cells_in_the_ending": 1, "outer_planes_before_relaxing": "ErSb, ErSb at 3.1 Å", "on_the_relaxed_bare_face": "each element's outermost atom lies at a depth of 0.0 Å for Sb and 0.3 Å for Er", "note": "The lattice lengths are the unstrained crystal's, and the bare levels the strained film's.", "bare_work_function_eV": 4.15}, "fit": "1 cell of ErSb(100) on 1 of BaZrO₃(100), with [01-1] along [010], in 17.6 Å² and 33 atoms; the film is strained by −3.1% and −3.1% in the plane and +0.6% along its normal", "values": {"electron_barrier_eV": 0.24, "hole_barrier_eV": 4.44, "work_of_separation_J_per_m2": 1.18, "shortest_distance_across_A": 2.35, "interface_dipole_eV": 3.72}, "standard_errors": {"electron_barrier_eV": 0.2, "hole_barrier_eV": 0.2, "interface_dipole_eV": 0.2}, "definitions": {"electron_barrier_eV": "The substrate's conduction edge less the Fermi level.", "hole_barrier_eV": "The Fermi level less the substrate's valence edge.", "work_of_separation_J_per_m2": "The energy to part the interface into two relaxed slabs, with the film still strained.", "shortest_distance_across_A": "The shortest distance between an atom of the substrate and one of the film.", "interface_dipole_eV": "How far joining raises the film's levels against the substrate's, from where a common vacuum level puts them.", "standard_errors": "Rough allowances for tied endings, a field in a slab, charge in r²SCAN's bands or a semimetal's gap on the k-mesh. They aren't statistical, and leave out the method's own error."}, "search": ["the learned potential PET-MAD, with D3's dispersion, relaxed 32 placings of 2 pairs of endings, and has a work of separation of 1.32 J/m² for this one", "BaZrO₃ ends, before relaxing and in one cell of its face, in BaO, ZrO₂ at 2.1 Å", "ErSb ends, before relaxing and in one cell of its face, in ErSb, ErSb at 3.1 Å", "the potential has no spin, and was given Y in place of Er"], "other_endings": ["in the same DFT with BaZrO₃ ending in ZrO₂, BaO at 2.1 Å, which ranks 0.08 J/m² behind: electron barrier 0.19 eV, hole barrier 4.49 eV, dipole +2.19 eV and work of separation 1.09 J/m², with a bare ionisation energy of 6.45 eV for BaZrO₃ and Er–O nearest across (its joined cell's furthest atom, of Er, moved 0.79 Å; less sure, for a field in a slab)"], "bonding": "shortest distance across 2.35 Å (Er–O, the film's atom first); contacts within 1.17 times their covalent radii and 0.7 Å of both atoms' shortest: Er–O 5.7 per nm² at 2.35 Å, Sb–Ba 5.7 per nm² at 3.16 Å", "structure": {"cell_A": [[4.195, 0.0, 0.0], [0.0, 4.195, 0.0], [0.0, 0.0, 44.8]], "symbols": "Zr O O Ba O Zr O O Ba O Zr O O Ba O Zr O O Ba O Zr O O Ba O Er Sb Er Sb Er Sb Er Sb", "substrate_atoms": 25, "positions_from_the_learned_potential_A": [[2.1, 2.09, 6.85], [0.0, 2.09, 6.83], [2.1, 4.19, 6.83], [4.19, 4.19, 8.76], [2.1, 2.1, 8.84], [2.1, 2.1, 10.96], [0.0, 2.09, 10.95], [2.1, 4.19, 10.95], [0.0, 0.0, 13.03], [2.1, 2.1, 13.03], [2.1, 2.1, 15.13], [0.0, 2.1, 15.13], [2.1, 0.0, 15.13], [0.0, 0.0, 17.23], [2.1, 2.1, 17.23], [2.1, 2.1, 19.32], [0.0, 2.1, 19.32], [2.1, 0.0, 19.32], [4.19, 0.0, 21.35], [2.1, 2.09, 21.45], [2.1, 2.1, 23.52], [0.0, 2.1, 23.52], [2.1, 0.0, 23.52], [0.0, 0.0, 25.34], [2.1, 2.1, 25.7], [0.0, 4.19, 37.65], [2.1, 2.09, 37.97], [2.1, 2.09, 34.74], [0.01, 4.19, 34.64], [0.0, 4.19, 31.61], [2.1, 2.09, 31.54], [2.1, 2.1, 27.99], [0.0, 0.0, 28.56]], "relaxed_positions_A": [[2.1, 2.09, 6.85], [0.0, 2.09, 6.83], [2.1, 4.19, 6.83], [4.19, 4.19, 8.76], [2.1, 2.1, 8.84], [2.1, 2.1, 10.96], [0.0, 2.09, 10.95], [2.1, 4.19, 10.95], [0.0, 0.0, 13.03], [2.1, 2.1, 13.03], [2.1, 2.1, 15.13], [0.0, 2.1, 15.13], [2.1, 0.0, 15.13], [0.0, 0.0, 17.23], [2.1, 2.1, 17.23], [2.1, 2.1, 19.32], [0.0, 2.1, 19.32], [2.1, 0.0, 19.32], [4.19, 0.0, 21.39], [2.1, 2.1, 21.42], [2.1, 2.1, 23.54], [0.0, 2.1, 23.48], [2.1, -0.0, 23.48], [0.0, -0.0, 25.34], [2.1, 2.1, 25.68], [0.0, 4.2, 37.53], [2.1, 2.1, 37.85], [2.1, 2.1, 34.62], [0.0, 4.19, 34.52], [0.0, 4.19, 31.52], [2.1, 2.1, 31.42], [2.1, 2.1, 28.03], [0.0, -0.0, 28.5]], "largest_force_eV_per_A": 0.042}, "notes_on_the_results": {"warnings": ["The Fermi level has reached r²SCAN's own conduction band, whose carriers hold it back, so the barriers are less sure. The edges are read just behind the relaxed atoms.", "ErSb has few states at its Fermi level, which its faces, strain or doping can therefore move, and it's calculated without spin–orbit coupling."]}, "run_times": ["structure search with the learned potential PET-MAD and D3 (33 atoms): 111 s on 16 vCPUs (AMD EPYC).", "r²SCAN+rVV10 potentials and edges of a bulk crystal in our DFT code (5 atoms): 5 s on 16 vCPUs (AMD EPYC).", "HSE06 band edges of a bulk crystal in our DFT code (5 atoms): 5 s on 16 vCPUs (AMD EPYC).", "r²SCAN+rVV10 relaxation of a slab in our DFT code (33 atoms): 447 s on 16 vCPUs (AMD EPYC).", "r²SCAN+rVV10 single point of a slab in our DFT code (33 atoms): 450 s on 16 vCPUs (AMD EPYC).", "r²SCAN+rVV10 relaxation of a slab in our DFT code, 4 runs (8 to 33 atoms): 17 to 93 s each on 16 vCPUs (AMD EPYC, Intel Xeon).", "r²SCAN+rVV10 single point of a slab in our DFT code, 4 runs (8 to 33 atoms): 35 to 117 s each on 16 vCPUs (AMD EPYC)."]}